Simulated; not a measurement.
{"formula": "Fr2SeBr6", "space_group": "Fm-3m", "property": "band gap", "method": {"name": "HSE06, without phonons or spin–orbit coupling, but for the values that name the coupling", "program": "dft", "known_error": "In our tests on 150 semiconductors to which it gave 1 to 4 eV, HSE06 missed the measured gap by 0.3 eV on average, and was up to about 1 eV too narrow in ionic ones."}, "notes": ["The change that spin–orbit coupling makes to the gap is from HSE06 made self-consistent with it.", "In our tests on 16 gaps under 4 eV, HSE06 with the coupling was 0.2 eV narrower than measured on average, and it can be 1 eV narrower in an ionic crystal.", "The remaining notes are on the crystal's structure and ground state.", "Nearly all the compounds of Fr from which the hull is built are copies of like elements' compounds, so a missing competing phase is likelier than usual."], "values": {"band_gap_eV": 2.55, "gap_type": "indirect", "valence_top_at": "W", "conduction_bottom_at": "L", "least_direct_gap_eV": 2.81, "least_direct_gap_at": "L", "band_gap_with_spin_orbit_eV": 2.49, "least_direct_gap_with_spin_orbit_eV": 2.69}, "structure": {"cell": {"a": 10.807}, "sites": [["Fr", "8c", 0.25, 0.25, 0.25], ["Se", "4a", 0, 0, 0], ["Br", "24e", 0.2401, 0, 0]], "relaxed_in": "r²SCAN+rVV10", "starting_structure": "a guess, made by putting other elements into another crystal's structure, with its cell estimated from like compounds, by learned potentials and a fit to DFT's volumes"}, "ground_state": {"method": "r²SCAN+rVV10", "program": "dft", "energy_above_hull_meV_per_atom": 0, "band_gap_eV": 2.04, "band_gap_with_spin_orbit_eV": 1.93, "magnetic_order": "none"}, "run_times": {"this_property": ["HSE06 single point with band energies, 2 runs (9 atoms): 12 s (16 k-points, bands at 2 k-points) and 13 s (3×3×3 k-mesh, bands at 3 k-points) on 16 vCPUs (Intel Xeon).", "HSE06+SOC single point with band energies (9 atoms, 16 k-points, bands at 2 k-points): 4.7 min on 32 vCPUs (Intel Xeon).", "Together these used 2.6 vCPU-hours."]}}